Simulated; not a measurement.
{"formula": "ZrMnC", "space_group": "P-62m", "property": "magnetocrystalline anisotropy and orbital moments", "method": {"name": "r²SCAN with spin–orbit coupling, in the projected form, by second variation, summed by tetrahedra, without the spins' canting", "program": "dft", "known_error": "On 20 ferromagnetic metals in our tests, given their measured structures and orders, it had the measured easy direction for 16 and the anisotropy constant within a factor of two for 10, but another order can reverse its sign. r²SCAN has no unique form for spins that can tilt. On 60 random magnets with small cells, in the DFT code but with smearing, older PAW data and coarser k-meshes, the spin–orbit part in its multicollinear form, which we trust less, differed from the projected form's by a median of 21%, and had the other sign for 6."}, "notes": ["The anisotropy is for 0 K, and includes the dipolar energy. We haven't tested the orbital moments against measurements.", "An element's sites are numbered as they come in the structure.", "The remaining notes are on the crystal's structure and ground state.", "r²SCAN can give a metal moments that are too large, or that the real one lacks, and can choose the wrong order."], "values": {"anisotropy_constant_MJ_per_m3": -0.5, "anisotropy_energy_meV_per_magnetic_atom": -0.11, "easy_plane_at_right_angles_to": "c", "direction_is_clear_of_the_k_point_error": true, "field_that_turns_it_out_of_the_plane_T": 1.5, "spin_magnetisation_T": 0.82, "orbital_moments_μB": {"spins along c": {"Zr": -0.009, "Mn": 0.004, "C1": -0.001}, "spins along a": {"Zr": -0.008, "Mn": 0.002, "C1": -0.006}}}, "structure": {"cell": {"a": 6.2, "c": 3.317}, "sites": [["Zr", "3f", 0.4095, 0, 0], ["Mn", "3g", 0.7597, 0, 0.5], ["C", "1a", 0, 0, 0], ["C", "2d", "1/3", "2/3", 0.5]], "relaxed_in": "r²SCAN", "starting_structure": "a guess, made by putting other elements into a known structure and scaling its cell"}, "ground_state": {"method": "r²SCAN", "program": "dft", "energy_above_hull_meV_per_atom": 427, "magnetic_order": "ferromagnetic"}, "notes_on_the_results": {"notes": ["Spin–orbit coupling is added to the collinear state by second variation. In r²SCAN the spin moments within atomic spheres are Zr −0.24, Mn 2.88, C1 −0.06 μB.", "The spins lie in the plane at right angles to c. Along c they cost 0.114 meV per magnetic atom more, so K = −0.50 MJ/m³, to within about 0.03 from the k-points and how they are summed.", "In meV per magnetic atom, the energy along a less that along c is made of −0.093 from spin–orbit coupling in second variation with smearing, −0.009 from removing the smearing and −0.012 from the dipolar fields between the atoms (without a sample's shape). Half the change in each element's spin–orbit energy is Zr −0.015, Mn −0.079, C +0.000. That splits what two elements cause together equally between them, and would add up to the first part if second order were exact.", "Orbital moments are means over a site's atoms, projected on orthogonalised (Löwdin) atomic orbitals, in second variation, and positive where parallel to the atom's spin.", "As a magnet it has no easy axis, and so no magnetic hardness.", "The dipolar part is summed over the spin density of the run without spin–orbit coupling. It leaves out each atom's field on itself, taking an atom to be all the points that lie nearest to it. With touching spheres as the atoms, it would be −0.013 meV per magnetic atom, in place of −0.012.", "In its projected form, r²SCAN sees the spin density only along the direction that is being tested, so a tilt of the spins away from that direction has no exchange field. Symmetry lets the spins cant when they lie along some of these directions. The projected form leaves out the energy of that canting, which can exceed the whole anisotropy, and reverse its sign.", "The finest k-mesh has 3,168 points. The directions' energies are summed on it by tetrahedra, which have no smearing but converge more slowly with the k-mesh. The density, the spin and orbital moments and the elements' shares have a Gaussian smearing of 0.1 eV. The PAW data and the cutoff, of 528 eV, are the defaults of the DFT code."]}, "run_times": {"this_property": ["r²SCAN single point (9 atoms, 396 k-points, spin-polarised): 18 s on 4 vCPUs (Intel Xeon).", "NumPy and SciPy, dipolar sum over the spin density: 5 s on 4 vCPUs (Intel Xeon).", "r²SCAN single point with force-theorem magnetic anisotropy, continued from the converged state (9 atoms, 396 k-points, 3,168-point k-mesh for the non-self-consistent bands, spin-polarised): 2.3 min on 4 vCPUs (Intel Xeon).", "Together these used 11 vCPU-minutes."]}}